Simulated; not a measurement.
{"material": "P6₃/mmc Zr₂InN(0001) on R-3c Ga₂O₃(0001)", "family": "metals on semiconductors and insulators", "design": {"substrate": "Ga2O3 R-3c", "film": "Zr2InN", "fit": 1}, "method": "One abrupt interface between two stoichiometric slabs in vacuum, at 0 K, with the film strained to the substrate. Indices are on the axes of each space group's standard setting. Each crystal was relaxed beforehand in r²SCAN+rVV10 in VASP. The learned potential PET-MAD ranked its faces and endings, and with D3 chose the arrangement, and but for magnetic metals and some other magnets set the film's thinning and inner displacements and each slab's far face, which DFT holds as they are. r²SCAN+rVV10 in our DFT code (PAW, 480 eV, dipole correction) relaxed up to 6 Å on each side of the interface, and the same atoms of each slab alone, for up to three pairs of endings. The values are those of the pair with the highest work of separation less the cost of its two cuts, which is the potential's less what the bare slabs gain in DFT. Band edges are those of the unstrained bulk crystals in HSE06, plus any spin–orbit shift from r²SCAN in VASP, lined up by the atoms' potentials in each slab's middle, and followed to the interface along any field there.", "check_against_measurements": {"summary": "The barriers were compared with published measurements on 249 pairs, whatever face was measured and with a pair's two barriers related by its measured gap, and were 0.45 eV off for electrons and 0.53 for holes (root mean square), with the largest misses on wide gaps. Their differences between two substrates under one metal beat predicting none, though for electrons only narrowly without the gaps of over 5 eV, but those between two metals on one substrate didn't: they were 0.44 eV off against 0.38, though 70% of those measured at 0.2 eV or more had the right sign. The works were compared with those of 62 pairs, mostly from liquid drops on ceramics or glass and then raised by 28% (the median by which the solid metals' calculated surface energies exceed their liquids' measured surface tensions), and were 0.76 J/m² too high on average, most of all on nitrides, SiC and diamond, and their differences were worse than predicting none (1.04 against 0.54 J/m²). The dipole is unchecked. Where two metals' barriers were calculated to differ by 0.65 eV or more, the measured difference was typically a third of that, so a ranking of metals is the calculation's, and may not hold in real contacts. The 25 electron barriers that were calculated at 0.6 eV or less, with 1.5 eV or more for holes, were 0.5 eV too low on average. About a fifth of the library was added after this comparison: most of its magnets, ordered alloys and semimetals, every crystal of over 24 atoms, and those with Pr, Nd or a noble gas. Eleven electron barriers with those metals, seven of them Cr's, were then 0.77 eV off, or 0.43 without Cr on BN, which was 2.2 eV too low. Three more were stopped unfinished.", "properties": {"electron barrier": {"bar": "missed, with an error in a change of substrate of 0.63 eV, against a bar of 0.40 and 1.31 for predicting no change", "least_change_taken_as_resolved": "0.65 eV"}, "hole barrier": {"bar": "missed, with an error in a change of substrate of 0.80 eV, against a bar of 0.40 and 1.71 for predicting no change", "least_change_taken_as_resolved": "0.8 eV"}}, "failed": {"a barrier's change between two metals on one substrate": "an error of 0.44 eV, against a bar of 0.40 and 0.38 for predicting no change", "work of separation": "an error in a change of 1.04 J/m², against a bar of 0.45 and 0.54 for predicting no change"}}, "known_limit": "Against measurements of liquid metals on crystals with a gap, this method's works of separation did worse than predicting no change. They are those of ideal, clean faces, and can be many times the measured ones, above all on diamond, SiC and nitrides. Our DFT code often warns that a k-mesh, which is shifted off Γ, lacks the crystal's symmetry. For 107 bulk crystals with that warning, the HSE06 gaps were within 0.1 eV of VASP's. Its effect on the slabs is untested.", "warnings": ["Nothing tests how far the two crystals would react in time, or whether this interface could be grown. Other faces, endings or oxygen contents can give very different values."], "caution": "Some of these results are doubtful; see the notes after them.", "substrate": {"formula": "Ga2O3", "space_group": "R-3c", "lattice_lengths_A": [4.985, 4.985, 13.421], "face": "(0001)", "cells_in_the_ending": 1, "outer_planes_before_relaxing": "Ga, O₃ at 0.8 Å, Ga at 1.6 Å, Ga at 2.2 Å", "on_the_relaxed_bare_face": "each element's outermost atom lies at a depth of 0.0 Å for Ga and 0.1 Å for O", "hse06_gap_eV": 4.63, "r2scan_rvv10_gap_without_spin_orbit_coupling_eV": 3.53, "spin_orbit_coupling_included": true, "bare_ionisation_energy_eV": 7.94, "bare_electron_affinity_eV": 3.31}, "film": {"formula": "Zr2InN", "space_group": "P6_3/mmc", "lattice_lengths_A": [3.285, 3.285, 14.876], "face": "(0001)", "cells_in_the_ending": 1, "outer_planes_before_relaxing": "Zr, N at 1.3 Å, Zr at 2.5 Å", "on_the_relaxed_bare_face": "each element's outermost atom lies at a depth of 0.0 Å for Zr, 1.3 Å for N and 5.0 Å for In", "note": "The lattice lengths are the unstrained crystal's, and the bare levels the strained film's.", "bare_work_function_eV": 4.55}, "fit": "7 cells of Zr₂InN(0001) on 3 of Ga₂O₃(0001), with [1-540] along [10-10], in 64.6 Å² and 176 atoms; the film is strained by −0.7% and −0.7% in the plane and +0.5% along its normal", "values": {"electron_barrier_eV": 0.55, "hole_barrier_eV": 4.08, "work_of_separation_J_per_m2": 2.3, "shortest_distance_across_A": 2.1, "interface_dipole_eV": 0.69}, "standard_errors": {}, "definitions": {"electron_barrier_eV": "The substrate's conduction edge less the Fermi level.", "hole_barrier_eV": "The Fermi level less the substrate's valence edge.", "work_of_separation_J_per_m2": "The energy to part the interface into two relaxed slabs, with the film still strained.", "shortest_distance_across_A": "The shortest distance between an atom of the substrate and one of the film.", "interface_dipole_eV": "How far joining raises the film's levels against the substrate's, from where a common vacuum level puts them."}, "search": ["the learned potential PET-MAD, with D3's dispersion, relaxed 64 placings of 2 pairs of endings, and has a work of separation of 2.17 J/m² for this one", "Ga₂O₃ ends, before relaxing and in one cell of its face, in Ga, O₃ at 0.8 Å, Ga at 1.6 Å, Ga at 2.2 Å", "Zr₂InN ends, before relaxing and in one cell of its face, in Zr, N at 1.3 Å, Zr at 2.5 Å"], "other_endings": ["in the same DFT with Zr₂InN ending in In, Zr at 2.5 Å, which ranks 1.34 J/m² behind: electron barrier 1.60 eV, hole barrier 3.04 eV, dipole −0.88 eV and work of separation 0.99 J/m², with a bare work function of 4.03 eV for Zr₂InN and In–O nearest across (its joined cell's furthest atom, of Ga, moved 0.36 Å)"], "bonding": "shortest distance across 2.10 Å (Zr–O, the film's atom first); contacts within 1.17 times their covalent radii and 0.7 Å of both atoms' shortest: Zr–O 6.2 per nm² at 2.10–2.47 Å, Zr–Ga 10.8 per nm² at 2.68–3.17 Å", "structure": {"cell_A": [[0.0, 8.635, 0.0], [-7.478, -4.318, 0.0], [0.0, 0.0, 44.8]], "symbols": "Ga O O O Ga Ga O O O Ga Ga O O O Ga Ga O O O Ga Ga O O O Ga Ga O O O Ga Ga O O O Ga Ga O O O Ga Ga O O O Ga Ga O O O Ga Ga O O O Ga Ga O O O Ga Ga O O O Ga Ga O O O Ga Ga O O O Ga Ga O O O Ga Ga O O O Ga Ga O O O Ga Ga O O O Ga Ga O O O Ga Ga O O O Ga Ga O O O Ga Ga O O O Ga Ga O O O Ga In Zr N Zr In Zr N Zr In Zr N Zr In Zr N Zr In Zr N Zr In Zr N Zr In Zr N Zr In Zr N Zr In Zr N Zr In Zr N Zr In Zr N Zr In Zr N Zr In Zr N Zr In Zr N Zr", "substrate_atoms": 120, "positions_from_the_learned_potential_A": [[-4.99, 2.88, 7.02], [-3.22, 2.94, 7.16], [-5.92, 4.38, 7.16], [-0.83, 1.32, 7.16], [-2.49, 1.44, 8.05], [-2.49, 4.32, 8.4], [-1.73, 2.78, 9.4], [-4.03, 1.43, 9.4], [-1.72, 0.11, 9.4], [-4.99, 2.88, 10.25], [-2.49, 1.44, 10.82], [-5.74, 1.57, 11.65], [-3.47, 2.88, 11.65], [-5.74, 4.19, 11.65], [-2.49, 4.32, 12.47], [-4.99, 2.88, 13.06], [-4.23, 1.31, 13.88], [-4.01, 4.32, 13.88], [-1.74, 3.01, 13.88], [-2.49, 1.44, 14.71], [-2.49, 4.32, 15.3], [-3.25, 0.13, 16.12], [-0.98, 1.44, 16.12], [-3.25, 2.75, 16.12], [-4.99, 2.88, 16.95], [-2.49, 1.44, 17.53], [-4.24, 4.2, 18.41], [-6.51, 2.9, 18.43], [-4.22, 1.59, 18.37], [-2.48, 4.29, 19.12], [-5.0, 2.92, 19.77], [-3.29, 2.98, 20.63], [-5.91, 4.32, 20.82], [-0.75, 1.33, 20.69], [-2.49, 1.42, 21.54], [-2.56, 4.37, 21.86], [-1.99, 2.86, 22.87], [-4.05, 1.24, 22.84], [-1.59, 0.2, 22.97], [-4.8, 2.82, 23.28], [-0.0, 2.88, 7.02], [-5.71, -1.38, 7.16], [-0.94, 4.38, 7.16], [-3.32, 5.63, 7.16], [-4.99, 5.76, 8.05], [-4.99, 0.0, 8.4], [-4.22, -1.54, 9.4], [-6.53, -2.88, 9.4], [-4.21, 4.42, 9.4], [-0.0, 2.88, 10.25], [-4.99, -2.88, 10.82], [-0.76, 1.57, 11.65], [-5.97, -1.44, 11.65], [-0.76, 4.19, 11.65], [-4.99, -0.0, 12.47], [-0.0, 2.88, 13.06], [-6.72, -3.01, 13.88], [-6.5, -0.0, 13.88], [-4.23, -1.31, 13.88], [-4.99, 5.76, 14.71], [-4.99, -0.0, 15.3], [-5.74, 4.45, 16.12], [-3.47, 5.76, 16.12], [-5.74, -1.57, 16.12], [-0.0, 2.88, 16.95], [-4.99, 5.76, 17.53], [-6.72, -0.13, 18.39], [-1.5, 2.85, 18.38], [-6.71, -2.77, 18.43], [-4.97, 0.02, 19.12], [-7.46, -1.48, 19.76], [-5.75, -1.34, 20.66], [-0.98, 4.27, 20.57], [-3.29, 5.68, 20.66], [-4.99, -2.82, 21.7], [-5.0, -0.04, 21.88], [-4.22, -1.47, 22.99], [-6.62, -2.69, 23.06], [-4.13, 4.56, 22.99], [-0.22, 3.18, 23.3], [-2.49, 7.2, 7.02], [-0.73, 7.26, 7.16], [-3.43, 0.06, 7.16], [-5.82, 1.32, 7.16], [-0.0, 5.76, 8.05], [-0.0, 0.0, 8.4], [-6.71, 2.78, 9.4], [-1.54, 5.75, 9.4], [-6.7, 0.11, 9.4], [-2.49, -1.44, 10.25], [-0.0, 5.76, 10.82], [-3.25, 5.89, 11.65], [-0.98, 7.2, 11.65], [-3.25, -0.13, 11.65], [-0.0, 8.64, 12.47], [-2.49, 7.2, 13.06], [-1.74, 5.63, 13.88], [-1.51, -0.0, 13.88], [-6.72, 3.01, 13.88], [-0.0, 5.76, 14.71], [-0.0, 8.64, 15.3], [-0.76, 4.45, 16.12], [-5.97, 1.44, 16.12], [-0.76, 7.07, 16.12], [-2.49, 7.2, 16.95], [-0.0, 5.76, 17.53], [-1.74, -0.13, 18.41], [-4.01, -1.44, 18.38], [-1.72, 5.89, 18.41], [-0.03, -0.0, 19.23], [-2.5, -1.44, 19.77], [-0.74, 7.34, 20.7], [-3.44, 0.0, 20.62], [-5.75, 1.36, 20.6], [-0.02, 5.71, 21.34], [-7.39, -4.22, 22.1], [-6.7, 3.15, 23.43], [-1.41, 5.66, 22.74], [-6.64, 0.34, 22.82], [-2.34, 7.17, 23.27], [-0.69, 3.69, 37.78], [-2.47, 3.08, 35.27], [-2.11, 4.93, 34.04], [-0.69, 3.69, 32.76], [-2.47, 3.08, 30.28], [-0.71, 3.74, 27.78], [-2.09, 4.92, 26.45], [-2.42, 3.05, 25.21], [-2.83, 1.22, 37.78], [-4.61, 0.61, 35.27], [-4.25, 2.46, 34.04], [-2.82, 1.23, 32.76], [-4.6, 0.61, 30.28], [-2.82, 1.23, 27.83], [-4.24, 2.45, 26.65], [-4.53, 0.68, 25.19], [-7.1, -3.71, 37.78], [-1.4, -0.01, 35.27], [-1.04, 1.84, 34.04], [-7.1, -3.71, 32.76], [-1.4, -0.01, 30.28], [-7.11, -3.72, 27.86], [-1.06, 1.86, 26.6], [-1.43, 0.03, 25.3], [-4.96, -1.24, 37.78], [-6.74, -1.86, 35.27], [-6.38, -0.01, 34.04], [-4.96, -1.24, 32.76], [-6.74, -1.86, 30.28], [-4.93, -1.23, 27.83], [-6.38, 0.02, 26.49], [-6.7, -1.91, 25.52], [-1.76, 6.77, 37.78], [-3.54, 6.16, 35.27], [-3.18, -0.62, 34.04], [-1.76, 6.78, 32.76], [-3.54, 6.16, 30.28], [-1.74, 6.75, 27.79], [-3.17, -0.61, 26.57], [-3.57, 6.16, 25.37], [-6.03, 1.84, 37.78], [-0.33, 5.55, 35.27], [-7.45, 3.08, 34.04], [-6.03, 1.84, 32.76], [-0.33, 5.54, 30.28], [-6.05, 1.79, 27.8], [-0.03, 7.34, 26.52], [-0.29, 5.59, 24.96], [-3.89, 4.31, 37.78], [-5.67, 3.69, 35.27], [-5.32, 5.54, 34.04], [-3.89, 4.31, 32.76], [-5.67, 3.69, 30.28], [-3.87, 4.3, 27.85], [-5.28, 5.5, 26.68], [-5.73, 3.68, 25.48]], "relaxed_positions_A": [[-4.99, 2.88, 7.02], [-3.22, 2.94, 7.16], [-5.92, 4.38, 7.16], [-0.83, 1.32, 7.16], [-2.49, 1.44, 8.05], [-2.49, 4.32, 8.4], [-1.73, 2.78, 9.4], [-4.03, 1.43, 9.4], [-1.72, 0.11, 9.4], [-4.99, 2.88, 10.25], [-2.49, 1.44, 10.82], [-5.74, 1.57, 11.65], [-3.47, 2.88, 11.65], [-5.74, 4.19, 11.65], [-2.49, 4.32, 12.47], [-4.99, 2.88, 13.06], [-4.23, 1.31, 13.88], [-4.01, 4.32, 13.88], [-1.74, 3.01, 13.88], [-2.49, 1.44, 14.71], [-2.49, 4.32, 15.3], [-3.25, 0.13, 16.12], [-0.98, 1.44, 16.12], [-3.25, 2.75, 16.12], [-4.99, 2.88, 16.95], [-2.49, 1.44, 17.53], [-4.25, 4.19, 18.35], [-6.5, 2.88, 18.38], [-4.24, 1.57, 18.35], [-2.51, 4.3, 19.11], [-4.99, 2.9, 19.81], [-3.24, 2.99, 20.53], [-5.94, 4.34, 20.71], [-0.78, 1.35, 20.56], [-2.51, 1.41, 21.47], [-2.48, 4.46, 21.83], [-1.83, 2.87, 22.72], [-3.93, 1.28, 22.82], [-1.5, 0.13, 22.88], [-3.57, 2.85, 23.73], [-0.0, 2.88, 7.02], [-5.71, -1.38, 7.16], [-0.94, 4.38, 7.16], [-3.32, 5.63, 7.16], [-4.99, 5.76, 8.05], [-4.99, 0.0, 8.4], [-4.22, -1.54, 9.4], [-6.53, -2.88, 9.4], [-4.21, 4.42, 9.4], [-0.0, 2.88, 10.25], [-4.99, -2.88, 10.82], [-0.76, 1.57, 11.65], [-5.97, -1.44, 11.65], [-0.76, 4.19, 11.65], [-4.99, 0.0, 12.47], [0.0, 2.88, 13.06], [-6.72, -3.01, 13.88], [-6.5, 0.0, 13.88], [-4.23, -1.31, 13.88], [-4.99, 5.76, 14.71], [-4.99, 0.0, 15.3], [-5.74, 4.45, 16.12], [-3.47, 5.76, 16.12], [-5.74, -1.57, 16.12], [0.0, 2.88, 16.95], [-4.99, 5.76, 17.53], [-6.7, -0.12, 18.35], [-1.5, 2.88, 18.33], [-6.71, -2.75, 18.37], [-4.96, -0.01, 19.17], [-7.45, -1.42, 19.75], [-5.76, -1.28, 20.62], [-0.96, 4.34, 20.54], [-3.29, 5.66, 20.54], [-4.95, -2.83, 21.7], [-5.05, 0.05, 21.98], [-4.2, -1.43, 22.75], [-6.54, -2.79, 22.9], [-4.08, 4.44, 22.84], [-0.14, 2.96, 23.56], [-2.49, 7.2, 7.02], [-0.73, 7.26, 7.16], [-3.43, 0.06, 7.16], [-5.82, 1.32, 7.16], [-0.0, 5.76, 8.05], [-0.0, 0.0, 8.4], [-6.71, 2.78, 9.4], [-1.54, 5.75, 9.4], [-6.7, 0.11, 9.4], [-2.49, -1.44, 10.25], [-0.0, 5.76, 10.82], [-3.25, 5.89, 11.65], [-0.98, 7.2, 11.65], [-3.25, -0.13, 11.65], [0.0, 8.64, 12.47], [-2.49, 7.2, 13.06], [-1.74, 5.63, 13.88], [-1.51, 0.0, 13.88], [-6.72, 3.01, 13.88], [0.0, 5.76, 14.71], [0.0, 8.64, 15.3], [-0.76, 4.45, 16.12], [-5.97, 1.44, 16.12], [-0.76, 7.07, 16.12], [-2.49, 7.2, 16.95], [0.0, 5.76, 17.53], [-1.72, -0.13, 18.35], [-4.0, -1.44, 18.33], [-1.73, 5.89, 18.35], [-0.0, -0.0, 19.15], [-2.48, -1.43, 19.77], [-0.71, 7.34, 20.62], [-3.44, 0.03, 20.52], [-5.79, 1.38, 20.68], [-0.05, 5.73, 21.46], [-7.44, -4.12, 21.91], [-6.82, 2.95, 24.42], [-1.49, 5.81, 22.76], [-6.7, 0.3, 22.96], [-2.47, 7.29, 23.45], [-0.11, 3.4, 38.18], [-1.89, 2.79, 35.67], [-1.53, 4.64, 34.44], [-0.11, 3.4, 33.16], [-1.89, 2.79, 30.69], [-0.09, 3.45, 28.19], [-1.5, 4.67, 26.96], [-1.87, 2.77, 25.91], [-2.25, 0.93, 38.18], [-4.03, 0.32, 35.67], [-3.67, 2.17, 34.44], [-2.25, 0.94, 33.16], [-4.03, 0.32, 30.69], [-2.22, 0.93, 28.2], [-3.72, 2.15, 27.02], [-4.0, 0.38, 25.63], [-6.52, -4.0, 38.18], [-0.82, -0.3, 35.67], [-0.46, 1.55, 34.44], [-6.52, -4.0, 33.16], [-0.82, -0.3, 30.69], [-6.51, -3.96, 28.23], [-0.4, 1.53, 27.0], [-0.8, -0.3, 25.59], [-4.38, -1.53, 38.18], [-6.16, -2.15, 35.67], [-5.81, -0.3, 34.44], [-4.38, -1.53, 33.16], [-6.16, -2.15, 30.69], [-4.38, -1.52, 28.2], [-5.8, -0.29, 26.87], [-6.17, -2.17, 25.76], [-1.18, 6.48, 38.18], [-2.96, 5.87, 35.67], [-2.6, -0.91, 34.44], [-1.18, 6.49, 33.16], [-2.96, 5.87, 30.69], [-1.17, 6.48, 28.19], [-2.6, -0.91, 26.97], [-2.91, 5.84, 25.79], [-5.45, 1.55, 38.18], [0.25, 5.26, 35.67], [-6.87, 2.79, 34.44], [-5.45, 1.55, 33.16], [0.25, 5.25, 30.69], [-5.47, 1.51, 28.17], [0.56, 7.11, 27.06], [0.3, 5.38, 25.26], [-3.32, 4.02, 38.18], [-5.1, 3.4, 35.67], [-4.74, 5.25, 34.44], [-3.31, 4.02, 33.16], [-5.09, 3.4, 30.69], [-3.34, 4.02, 28.24], [-4.72, 5.26, 26.98], [-5.21, 3.41, 25.77]], "largest_force_eV_per_A": 0.07}, "notes_on_the_results": {"warnings": ["The joined cell has rearranged, moving an atom of O in Ga₂O₃ by 1.6 Å, and another search could end elsewhere.", "The crystals have begun to react or mix, and the values include that. These atoms have lost at least half of their shortest bonds to their own crystal, and are bonded to the other: 1 O of Ga₂O₃ (from Ga to Zr)."]}, "run_times": ["structure search with the learned potential PET-MAD and D3 (176 atoms): 447 s on 16 vCPUs (AMD EPYC).", "r²SCAN+rVV10 potentials and edges of a bulk crystal in our DFT code (10 atoms): 5 s on 16 vCPUs (AMD EPYC).", "HSE06 band edges of a bulk crystal in our DFT code (10 atoms): 7 s on 16 vCPUs (AMD EPYC).", "r²SCAN+rVV10 relaxation of a slab in our DFT code, 6 runs (56 to 176 atoms): 45 to 1,147 s each on 16 vCPUs (AMD EPYC, Intel Xeon).", "r²SCAN+rVV10 single point of a slab in our DFT code, 5 runs (56 to 176 atoms): 34 to 432 s each on 16 vCPUs (AMD EPYC, Intel Xeon)."]}